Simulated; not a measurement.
{"step": "NH* + O* → OH* + N*", "face": "Rh(111)", "method": "r²SCAN+rVV10 single points in two plane-wave PAW programs, our DFT code and VASP 6.6.1 (at 600 eV, mostly on its GW or hard potentials, with real-space projectors and from a rough start in RPBE), on a saddle and the minima on its two sides, as rev-vdW-DF2 made them from a learned potential's path. They share the slab of 64 atoms, the k-mesh and the smearing. Both values are without spin, so that they can be compared. rev-vdW-DF2 found no moment at the saddle, though r²SCAN may have a lower, magnetic state. The minima needn't be the lowest states of the reactants and products, and a star marks what is adsorbed. This tests the programs, and says nothing of the functional's own error.", "bonded": {"before": "N to 3 Rh; O to 3 Rh", "top": "N to 3 Rh; O to 3 Rh", "after": "N to 3 Rh; O to 3 Rh"}, "top_above_the_minimum_before_it_eV": {"our DFT code": 1.465, "VASP": 1.459, "difference": "0.006 eV, 0.4% of their mean size"}, "top_above_the_minimum_after_it_eV": {"our DFT code": 1.036, "VASP": 1.027, "difference": "0.009 eV, 0.9% of their mean size"}, "run_times": ["r²SCAN+rVV10 single point on a slab in our DFT code, with a search for lower electronic states, 3 runs (67 atoms): 110 to 125 s each on 16 vCPUs (AMD EPYC)."]}